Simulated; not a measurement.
{"subject": "Diffusion of the Si interstitial along the coincidence interface of tetragonal MoSi2(110) with bcc Ta(110)", "series": ["Interstitials diffusing along the coincidence interface of tetragonal MoSi2(110) with bcc Ta(110), in which the moving element changes", "Diffusion of the Si interstitial along interfaces of MoSi2 (C11b), in which the liner or cap changes"], "method": "Plane-wave PAW r²SCAN, at a cutoff of 450 eV, with no spin–orbit coupling, zero-point energy, tunnelling or entropy. The periodic cell has 164 sites and one defect, 9.1 Å from its images. Its size is fixed, as are the atoms at its second interface, 13.6 Å away through the MoSi2 and 9.5 Å on the other side. The perfect crystal's cell has 81 sites, and meshes that are about as dense. The perfect crystal's lowest form was also relaxed in r²SCAN in a cell of 432 sites. That changes its lowest energy by -0.67 eV in r²SCAN, -0.54 eV in PBEsol and -0.50 eV in RPBE, and the segregation energies count from there. The perfect crystal's barriers are still the smaller cell's. A learned potential proposed the defect's forms and the hops between them, some of several atoms at once, from 4.5 Å into the MoSi2, where heights are negative, to 1.0 Å beyond the interface. An optimiser of ours then relaxed on r²SCAN's forces the forms that might be lowest, and the forms and saddles of the lowest routes, aiming at 0.03 eV/Å, on 4 k-points and with a Gaussian smearing of 0.25 eV. Those runs had no spin. Each relaxed hop was traced from end to end, in steps that move no atom by more than about 1 Å, so a short one may have no points but its ends and its top. No frequencies were calculated. Each energy is a single point on 22 k-points, with a search for lower electronic states, extrapolated from a smearing of 0.15 eV. There the program solves a few k-points and interpolates to the rest, and the search's trials take a coarser mesh. The other methods are such single points on r²SCAN's deciding structures, on 22 k-points, scaled to their own volume of MoSi2: PBEsol (300 eV, lengths × 0.9978) and RPBE (300 eV, lengths × 1.0101). Lengths, charges and moments are r²SCAN's. A route is a chain of hops that carries the defect on without end, at least partly along the named direction, and its migration barrier is its highest point over that defect's lowest form. Forms with Si on the other element's site, beside an extra atom of that, were sought too, and a barrier counts from one if it's lowest. Hops to them weren't sought systematically, though any that turned up count, and that atom wasn't followed away. The clean interface has the crystal's composition, and a strongly bound defect may mean that a real one doesn't. Each migration barrier counts from the lowest state in its own cell, so where the interface binds the mover it can have a higher one than the crystal and still carry more.", "known_errors": "In random cases without a gap, a second search, twice as hard and on another potential, changed the easiest direction's value by 0.03 eV on average (2% of the mean value), and by over 0.1 eV in 4 of 32, and the other direction's by 0.02 eV on average (1% of the mean value), and by over 0.1 eV in 3 of 32. In tests, mostly of metals' grain boundaries, a new search in a cell of about twice the area changed the easiest direction's value by 0.15 eV on average (8% of the mean value), and by over 0.1 eV in 7 of 12, and the other direction's by 0.13 eV on average (6% of the mean value), and by over 0.1 eV in 3 of 11. One ordered boundary or interface at 0 K isn't a real one, which is more disordered and has many routes. In MoSi2 and WSi2 a defect's energy can converge slowly with the cell's size. So a weak binding's sign may differ at a lower coverage. ", "lab_check": "This sort missed its lab check, of activation energies along wires' interfaces. Differences between liners or caps were off by 0.39 eV, or 128% of their measured size. Real liners and caps are often amorphous, and ours are crystals.", "clean_interface": {"method": "r²SCAN", "surface_cells_of_wire_and_partner": [3, 7], "angle_between_their_shortest_lattice_vectors_deg": 24.7, "wire_strain_percent": 0, "partner_principal_strains_percent": [1.4, -3.1], "wire_thickness_A": 13.6, "partner_thickness_A": 9.4, "wire_atoms_in_a_full_layer": 18, "wire_atoms_added_at_the_interface": 0, "wires_outer_layers": [{"atoms": 18, "spacing_from_the_partners_first_layer_A": 2.33}], "pairs_across_the_interface": {"Mo-Ta": {"shortest_A": 2.72, "within_3.89_A": {"pairs_per_nm2": 18.8, "mean_A": 3.07}}, "Si-Ta": {"shortest_A": 2.63, "within_3.37_A": {"pairs_per_nm2": 26.4, "mean_A": 2.77}}}, "work_of_separation_J_m2": 4.39, "work_of_parting_one_layer_within_the_wire_J_m2": 3.89, "found_by": "learned potentials' searches over translations and the number of the wire's formula units, with the lowest forms relaxed in r²SCAN. The orientation and termination were chosen, and the interface was kept sharp."}, "in_the_perfect_crystal": [{"defect": "the Si interstitial", "searched": {"PET-MAD": {"starts": 91, "forms": 2, "paths": 93}, "r²SCAN": {"forms": 1, "paths": 1, "further_tops_looked_at": 4}}, "forms": [{"form": "A", "atoms_between_sites": ["Si"], "Si_atom_farthest_off_a_site": {"neighbours_A": {"Si": [2.18, 2.18, 2.18, 2.18], "Mo": [2.52, 2.53, 2.53, 2.53]}, "next_atom_beyond_those_A": 3.62, "Voronoi_volume_A3": 10.6, "from_the_nearest_Si_site_A": 1.73}, "host_atoms_well_off_their_sites": 1, "over_the_lowest_form_eV": {"r²SCAN": 0.0}}], "main_hops": [{"hop": 1, "between_forms": ["A", "A"], "atoms_that_move_A": [["Si", 1.35], ["Si", 1.35]], "Si_at_the_top": {"neighbours_A": {"Si": [2.23, 2.23, 2.25, 2.33], "Mo": [2.41, 2.41, 2.52]}, "next_atom_beyond_those_A": 3.04, "Voronoi_volume_A3": 11.7}, "top_over_its_two_ends_eV": {"r²SCAN": [0.42, 0.42]}, "top_over_the_lowest_form_eV": {"r²SCAN": 0.42}}], "lowest_route_in_any_direction": {"hops_in_a_repeat": 1, "repeat_A": 3.2, "highest_hop": 1, "migration_barrier_eV": {"r²SCAN": 0.42, "PBEsol": 0.41, "RPBE": 0.38}}}], "at_the_interface": [{"defect": "the Si interstitial", "searched": {"PET-MAD": {"starts": 243, "forms": 17, "paths": 112}, "r²SCAN": {"forms": 6, "paths": 1, "further_tops_looked_at": 4}}, "forms": [{"form": "A", "atoms_between_sites": ["Si"], "Si_atom_farthest_off_a_site": {"height_A": 0.25, "neighbours_A": {"Si": [2.24, 2.24], "Ta": [2.39, 2.39, 2.48, 2.48], "Mo": [2.66, 2.67]}, "next_atom_beyond_those_A": 3.27, "Voronoi_volume_A3": 12.1, "from_the_nearest_Si_site_A": 1.88, "Bader_charge_e": -0.92}, "host_atoms_well_off_their_sites": 1, "over_the_lowest_form_eV": {"r²SCAN": 0.0}}, {"form": "B", "atoms_between_sites": ["Si"], "Si_atom_farthest_off_a_site": {"height_A": 0.6, "neighbours_A": {"Si": [2.34, 2.45], "Ta": [2.35, 2.4, 2.42, 2.42, 2.81], "Mo": [2.55]}, "next_atom_beyond_those_A": 3.33, "Voronoi_volume_A3": 12.6, "from_the_nearest_Si_site_A": 1.97, "Bader_charge_e": -0.91}, "host_atoms_well_off_their_sites": 1, "over_the_lowest_form_eV": {"r²SCAN": 0.05}}, {"form": "C", "atoms_between_sites": ["Si"], "Si_atom_farthest_off_a_site": {"height_A": 0.9, "neighbours_A": {"Ta": [2.29, 2.31, 2.44, 2.44, 2.59], "Mo": [2.47], "Si": [2.67, 2.78]}, "next_atom_beyond_those_A": 3.46, "Voronoi_volume_A3": 13.0, "from_the_nearest_Si_site_A": 2.67, "Bader_charge_e": -0.96}, "host_atoms_well_off_their_sites": 1, "over_the_lowest_form_eV": {"r²SCAN": 0.32}}, {"form": "D", "atoms_between_sites": ["Si", "Ta"], "Si_atom_farthest_off_a_site": {"height_A": 0.65, "neighbours_A": {"Si": [2.33, 2.62], "Ta": [2.35, 2.4, 2.4, 2.41, 2.78], "Mo": [2.47]}, "next_atom_beyond_those_A": 3.18, "Voronoi_volume_A3": 12.6, "from_the_nearest_Si_site_A": 2.12, "Bader_charge_e": -0.92}, "host_atoms_well_off_their_sites": 1, "over_the_lowest_form_eV": {"r²SCAN": 0.66}}, {"form": "E", "atoms_between_sites": ["Si", "Ta"], "Si_atom_farthest_off_a_site": {"height_A": 0.12, "neighbours_A": {"Si": [2.2, 2.31], "Ta": [2.35, 2.49, 2.5, 2.55], "Mo": [2.36]}, "next_atom_beyond_those_A": 3.05, "Voronoi_volume_A3": 12.3, "from_the_nearest_Si_site_A": 1.62}, "host_atoms_well_off_their_sites": 1, "over_the_lowest_form_eV": {"r²SCAN": 0.77}}, {"form": "F", "atoms_between_sites": ["Si"], "Si_atom_farthest_off_a_site": {"height_A": 0.1, "neighbours_A": {"Si": [2.22, 2.22], "Ta": [2.36, 2.36, 2.78, 2.78], "Mo": [2.56, 2.57]}, "next_atom_beyond_those_A": 3.61, "Voronoi_volume_A3": 12.6, "from_the_nearest_Si_site_A": 1.81}, "host_atoms_well_off_their_sites": 1, "over_the_lowest_form_eV": {"r²SCAN": 1.45}}], "main_hops": [{"hop": 1, "between_forms": ["A", "A"], "atoms_that_move_A": [["Si", 2.38], ["Si", 1.87], ["Si", 1.87]], "Si_at_the_top": {"height_A": -1.95, "neighbours_A": {"Si": [2.27, 2.27, 2.35, 2.35], "Mo": [2.39, 2.39, 2.71, 2.72]}, "next_atom_beyond_those_A": 3.2, "Voronoi_volume_A3": 12.0}, "top_over_its_two_ends_eV": {"r²SCAN": [1.06, 1.06]}, "top_over_the_lowest_form_eV": {"r²SCAN": 1.06}}], "lowest_route_along_[-111]": {"hops_in_a_repeat": 1, "repeat_A": {"[-111]": 2.27, "the normal to [-111]": 3.92}, "highest_hop": 1, "migration_barrier_eV": {"r²SCAN": 1.06, "PBEsol": 1.17, "RPBE": 0.99}}, "lowest_route_along_the_normal_to_[-111]": {"hops_in_a_repeat": 1, "repeat_A": {"[-111]": 2.27, "the normal to [-111]": 3.92}, "highest_hop": 1, "migration_barrier_eV": {"r²SCAN": 1.06, "PBEsol": 1.17, "RPBE": 0.99}}}], "result": {"in the perfect crystal": {"migration_barrier_eV": {"r²SCAN": 0.42, "PBEsol": 0.41, "RPBE": 0.38}}, "along [-111]": {"migration_barrier_eV": {"r²SCAN": 1.06, "PBEsol": 1.17, "RPBE": 0.99}}, "along the normal to [-111]": {"migration_barrier_eV": {"r²SCAN": 1.06, "PBEsol": 1.17, "RPBE": 0.99}}, "segregation_energy_eV_negative_if_bound": {"r²SCAN": -3.2, "PBEsol": -3.25, "RPBE": -2.97}, "easiest_top_over_the_lowest_state_in_the_perfect_crystal_eV": {"r²SCAN": -2.14, "PBEsol": -2.08, "RPBE": -1.99}, "easiest_direction_less_the_perfect_crystal_eV": {"r²SCAN": 0.64, "PBEsol": 0.76, "RPBE": 0.6}, "agreement": "The methods agree on the sign. In r²SCAN, PBEsol and RPBE the migration barrier is higher along the interface. They span 0.16 eV, or 21% of the largest.", "with_the_segregation_energy_counted": {"about": "That difference plus the segregation energy is the change in the activation energy of the flux that this defect carries, while it's dilute and in equilibrium with the perfect crystal. A strongly bound one soon fills its sites, and then gains less. Another defect may carry more.", "easiest_direction_less_the_perfect_crystal_eV": {"r²SCAN": -2.56, "PBEsol": -2.49, "RPBE": -2.37}, "agreement": "The methods agree on the sign. In r²SCAN, PBEsol and RPBE that flux has a lower activation energy along the interface. They span 0.19 eV, or 7% of the largest."}, "log10_rates": {"about": "The common logarithm of (kT/h) exp(−E/kT), per second, with that migration barrier as E. The prefactor is assumed, and entropies and correlation are left out, so it may be off by a few powers of ten. It's for a defect that is already there.", "at_100_C": {"easiest direction": {"r²SCAN": -1.4, "PBEsol": -2.9, "RPBE": -0.5, "spread": 2.4}, "perfect crystal": {"r²SCAN": 7.2, "PBEsol": 7.4, "RPBE": 7.8, "spread": 0.6}}, "at_400_C": {"easiest direction": {"r²SCAN": 5.2, "PBEsol": 4.4, "RPBE": 5.7, "spread": 1.3}, "perfect crystal": {"r²SCAN": 10.0, "PBEsol": 10.1, "RPBE": 10.3, "spread": 0.3}}}}, "structures": {"of": "the Si interstitial, at the interface, relaxed in r²SCAN", "cell_A": [[-4.5389, 7.8367, 0.0], [-9.0132, -7.8367, 0.0], [0.0, 0.0, 23.0665]], "interface_at_z_A": 11.53, "symbols": "Mo Mo Mo Ta Ta Ta Ta Ta Ta Ta Mo Mo Mo Ta Ta Ta Ta Ta Ta Ta Si Si Si Si Si Si Si Si Si Si Si Si Mo Mo Mo Mo Mo Mo Mo Mo Mo Mo Mo Mo Mo Mo Mo Ta Ta Ta Ta Ta Ta Ta Ta Ta Ta Ta Ta Ta Ta Ta Ta Ta Ta Ta Ta Ta Mo Mo Mo Mo Mo Mo Mo Mo Mo Mo Mo Mo Mo Mo Mo Ta Ta Ta Ta Ta Ta Ta Ta Ta Ta Ta Ta Ta Ta Ta Ta Ta Ta Ta Ta Ta Si Si Si Si Si Si Si Si Si Si Si Si Si Si Si Si Si Si Si Si Si Si Si Si Si Si Si Si Si Si Si Si Si Si Si Si Si Si Si Si Si Si Si Si Si Si Si Si Si Si Si Si Si Si Si Si Si Si Si Si Si", "lowest_form_A": [[1.92, 5.04, 22.15], [4.14, 9.02, 22.21], [-0.3, 1.06, 22.21], [5.0, 8.04, 19.82], [7.56, 7.0, 19.84], [-1.15, 2.05, 19.82], [-0.79, 4.87, 19.8], [1.75, 3.68, 19.73], [2.1, 6.41, 19.73], [4.64, 5.22, 19.8], [4.19, 1.12, 22.15], [6.42, 5.1, 22.21], [1.97, -2.85, 22.21], [7.27, 4.12, 19.82], [9.84, 3.08, 19.84], [1.12, -1.87, 19.82], [1.48, 0.95, 19.8], [4.02, -0.24, 19.73], [4.37, 2.49, 19.73], [6.91, 1.3, 19.8], [4.13, 6.5, 22.04], [4.17, 3.78, 22.1], [6.46, 10.2, 22.12], [6.4, 7.73, 22.12], [1.95, 2.39, 22.1], [-0.28, 3.59, 22.04], [6.4, 2.58, 22.04], [6.44, -0.14, 22.1], [8.73, 6.28, 22.12], [8.67, 3.81, 22.12], [4.22, -1.53, 22.1], [1.99, -0.33, 22.04], [3.06, 3.08, 1.29], [5.29, 7.02, 1.32], [-1.44, 3.07, 1.32], [1.92, 5.04, 3.56], [4.17, 8.96, 3.57], [-0.32, 1.12, 3.57], [3.06, 3.08, 5.83], [5.3, 7.0, 5.82], [-1.45, 3.08, 5.81], [1.92, 5.04, 8.12], [4.15, 8.97, 8.04], [-0.31, 1.12, 8.08], [3.06, 3.08, 10.32], [5.29, 7.0, 10.23], [-1.52, 3.02, 10.28], [0.44, 2.9, 12.7], [0.68, 5.65, 12.78], [3.24, 4.44, 12.76], [3.46, 7.11, 12.67], [6.12, 6.06, 12.67], [6.41, 8.89, 12.66], [0.0, 0.11, 12.67], [7.87, 9.81, 15.04], [-0.76, 4.8, 15.21], [1.79, 3.65, 15.14], [2.1, 6.43, 15.14], [4.69, 5.31, 15.13], [4.99, 8.11, 15.07], [7.57, 7.0, 15.08], [6.43, 8.96, 17.4], [8.99, 7.85, 17.43], [0.29, 2.81, 17.41], [0.63, 5.6, 17.43], [3.24, 4.48, 17.42], [3.56, 7.27, 17.4], [6.14, 6.16, 17.43], [5.33, -0.83, 1.28], [7.56, 3.1, 1.32], [0.82, -0.85, 1.32], [4.19, 1.12, 3.56], [6.44, 5.04, 3.57], [1.95, -2.79, 3.57], [5.33, -0.83, 5.83], [7.57, 3.08, 5.81], [0.82, -0.83, 5.82], [4.2, 1.13, 8.12], [6.43, 5.05, 8.08], [1.97, -2.8, 8.03], [5.33, -0.83, 10.31], [7.64, 3.15, 10.28], [0.83, -0.83, 10.23], [2.66, -0.94, 12.66], [2.89, 1.72, 12.76], [5.45, 0.52, 12.78], [5.68, 3.27, 12.7], [8.03, 1.94, 12.84], [8.72, 5.12, 12.66], [2.64, -3.61, 12.85], [10.14, 5.9, 15.07], [1.43, 0.86, 15.12], [4.02, -0.26, 15.14], [4.33, 2.52, 15.14], [6.88, 1.37, 15.21], [7.27, 4.19, 15.04], [9.84, 3.08, 15.05], [8.7, 5.04, 17.4], [11.26, 3.93, 17.44], [2.56, -1.1, 17.4], [2.88, 1.68, 17.42], [5.49, 0.56, 17.43], [5.83, 3.36, 17.41], [8.42, 2.24, 17.44], [3.04, 8.33, 1.31], [3.04, 5.71, 1.29], [7.56, 8.31, 1.32], [5.3, 9.61, 1.32], [0.81, 4.37, 1.29], [0.81, 1.76, 1.31], [4.18, 6.35, 3.56], [4.17, 3.73, 3.56], [6.44, 10.28, 3.56], [6.42, 7.65, 3.56], [1.95, 2.44, 3.56], [-0.33, 3.73, 3.56], [3.04, 8.31, 5.8], [3.03, 5.68, 5.83], [7.58, 8.32, 5.82], [5.29, 9.6, 5.81], [0.81, 4.4, 5.83], [0.8, 1.77, 5.83], [4.17, 6.36, 8.07], [4.18, 3.75, 8.11], [6.45, 10.28, 8.03], [6.44, 7.64, 8.05], [1.94, 2.42, 8.11], [-0.33, 3.72, 8.11], [2.99, 8.43, 10.44], [3.04, 5.71, 10.36], [7.61, 8.22, 10.37], [5.34, 9.44, 10.11], [0.78, 4.36, 10.4], [0.83, 1.67, 10.42], [5.31, 4.41, 1.31], [5.31, 1.8, 1.29], [9.83, 4.39, 1.32], [7.57, 5.7, 1.32], [3.08, 0.46, 1.29], [3.08, -2.16, 1.31], [6.45, 2.44, 3.56], [6.44, -0.19, 3.56], [8.71, 6.36, 3.56], [8.69, 3.73, 3.56], [4.22, -1.48, 3.56], [1.93, -0.18, 3.56], [5.32, 4.4, 5.83], [5.31, 1.77, 5.83], [9.84, 4.4, 5.81], [7.55, 5.69, 5.82], [3.08, 0.48, 5.83], [3.07, -2.14, 5.8], [6.45, 2.45, 8.11], [6.44, -0.17, 8.1], [8.69, 6.36, 8.05], [8.68, 3.73, 8.03], [4.21, -1.5, 8.1], [1.95, -0.19, 8.07], [5.28, 4.5, 10.42], [5.33, 1.81, 10.4], [9.79, 4.57, 10.1], [7.52, 5.78, 10.37], [3.08, 0.46, 10.36], [3.13, -2.26, 10.44], [9.84, 3.09, 11.78]], "top_of_the_easiest_route_A": [[1.92, 5.04, 22.15], [4.14, 9.02, 22.21], [-0.3, 1.06, 22.21], [5.0, 8.04, 19.82], [7.56, 7.0, 19.84], [-1.15, 2.05, 19.82], [-0.79, 4.87, 19.8], [1.75, 3.68, 19.73], [2.1, 6.41, 19.73], [4.64, 5.22, 19.8], [4.19, 1.12, 22.15], [6.42, 5.1, 22.21], [1.97, -2.85, 22.21], [7.27, 4.12, 19.82], [9.84, 3.08, 19.84], [1.12, -1.87, 19.82], [1.48, 0.95, 19.8], [4.02, -0.24, 19.73], [4.37, 2.49, 19.73], [6.91, 1.3, 19.8], [4.13, 6.5, 22.04], [4.17, 3.78, 22.1], [6.46, 10.2, 22.12], [6.4, 7.73, 22.12], [1.95, 2.39, 22.1], [-0.28, 3.59, 22.04], [6.4, 2.58, 22.04], [6.44, -0.14, 22.1], [8.73, 6.28, 22.12], [8.67, 3.81, 22.12], [4.22, -1.53, 22.1], [1.99, -0.33, 22.04], [3.06, 3.08, 1.28], [5.29, 7.02, 1.32], [-1.44, 3.07, 1.32], [1.92, 5.04, 3.56], [4.17, 8.96, 3.56], [-0.32, 1.13, 3.56], [3.06, 3.09, 5.83], [5.3, 7.0, 5.81], [-1.46, 3.09, 5.81], [1.92, 5.04, 8.12], [4.15, 8.94, 8.04], [-0.3, 1.14, 8.04], [3.07, 3.09, 10.32], [5.29, 7.06, 10.25], [-1.44, 3.03, 10.25], [0.4, 2.91, 12.7], [0.62, 5.64, 12.77], [3.23, 4.45, 12.77], [3.45, 7.17, 12.7], [5.95, 6.01, 12.91], [6.43, 8.96, 12.62], [-0.01, 0.13, 12.72], [7.87, 9.81, 15.07], [-0.79, 4.79, 15.18], [1.78, 3.64, 15.12], [2.07, 6.44, 15.12], [4.64, 5.29, 15.18], [4.99, 8.11, 15.07], [7.56, 7.0, 15.15], [6.43, 8.96, 17.42], [8.99, 7.86, 17.44], [0.31, 2.81, 17.41], [0.62, 5.61, 17.42], [3.23, 4.48, 17.42], [3.54, 7.27, 17.41], [6.13, 6.15, 17.46], [5.33, -0.84, 1.28], [7.56, 3.1, 1.31], [0.82, -0.85, 1.31], [4.19, 1.12, 3.56], [6.43, 5.04, 3.56], [1.95, -2.79, 3.56], [5.32, -0.84, 5.83], [7.56, 3.07, 5.78], [0.82, -0.82, 5.78], [4.19, 1.12, 8.1], [6.46, 5.05, 8.05], [1.93, -2.8, 8.05], [5.32, -0.84, 10.32], [7.54, 3.06, 10.25], [0.84, -0.81, 10.25], [2.61, -0.98, 12.7], [2.9, 1.72, 12.76], [5.49, 0.53, 12.76], [5.77, 3.23, 12.7], [8.39, 2.12, 12.72], [8.7, 5.04, 12.79], [2.44, -3.75, 12.91], [10.13, 5.91, 15.12], [1.44, 0.87, 15.12], [4.02, -0.26, 15.12], [4.37, 2.51, 15.12], [6.94, 1.38, 15.12], [7.27, 4.18, 15.12], [9.85, 3.08, 15.15], [8.7, 5.04, 17.44], [11.27, 3.93, 17.46], [2.57, -1.09, 17.41], [2.89, 1.69, 17.41], [5.5, 0.56, 17.41], [5.82, 3.34, 17.41], [8.41, 2.23, 17.44], [3.04, 8.33, 1.31], [3.04, 5.71, 1.28], [7.56, 8.31, 1.32], [5.3, 9.61, 1.32], [0.81, 4.37, 1.28], [0.81, 1.76, 1.31], [4.18, 6.35, 3.56], [4.17, 3.73, 3.56], [6.44, 10.28, 3.55], [6.42, 7.65, 3.55], [1.95, 2.44, 3.55], [-0.34, 3.74, 3.56], [3.04, 8.3, 5.8], [3.04, 5.68, 5.83], [7.57, 8.33, 5.8], [5.29, 9.59, 5.8], [0.81, 4.4, 5.83], [0.81, 1.79, 5.8], [4.18, 6.33, 8.09], [4.19, 3.76, 8.12], [6.46, 10.28, 8.06], [6.41, 7.64, 8.06], [1.95, 2.43, 8.1], [-0.34, 3.76, 8.09], [2.96, 8.41, 10.44], [3.06, 5.72, 10.39], [7.61, 8.45, 10.21], [5.25, 9.48, 10.21], [0.79, 4.37, 10.38], [0.88, 1.68, 10.44], [5.3, 4.41, 1.3], [5.31, 1.8, 1.28], [9.83, 4.39, 1.32], [7.57, 5.69, 1.32], [3.08, 0.46, 1.28], [3.08, -2.16, 1.3], [6.45, 2.43, 3.54], [6.44, -0.19, 3.55], [8.71, 6.36, 3.54], [8.69, 3.73, 3.54], [4.22, -1.48, 3.56], [1.94, -0.18, 3.54], [5.32, 4.39, 5.84], [5.3, 1.77, 5.82], [9.85, 4.41, 5.78], [7.55, 5.68, 5.78], [3.08, 0.48, 5.82], [3.06, -2.14, 5.84], [6.42, 2.44, 8.07], [6.44, -0.18, 8.1], [8.67, 6.53, 7.87], [8.73, 3.56, 7.87], [4.2, -1.51, 8.12], [1.97, -0.18, 8.07], [5.33, 4.56, 10.48], [5.29, 1.81, 10.37], [8.7, 5.04, 9.58], [7.48, 6.4, 11.06], [3.1, 0.44, 10.38], [3.05, -2.31, 10.48], [9.92, 3.68, 11.07]]}, "run_times": ["search for forms and paths on the learned potential PET-MAD (165 atoms): 2,164 s on 16 vCPUs (AMD EPYC).", "r²SCAN relaxations of forms, paths and saddles in the DFT code, 9 runs (82 to 165 atoms): 205 to 5,519 s each on 8 vCPUs (AMD EPYC, Intel Xeon).", "search for forms and paths on the learned potential PET-MAD, 5 runs (82 to 165 atoms): 2 to 678 s each on 8 vCPUs (AMD EPYC, Intel Xeon).", "r²SCAN single point, with a search for lower electronic states, in the DFT code, 8 runs (164 to 165 atoms): 49 to 67 s each on one H200.", "PBEsol stresses of the perfect crystal, for its lattice, in the DFT code (3 atoms): 20 s on 16 vCPUs (AMD EPYC).", "PBEsol single point, with a search for lower electronic states, in the DFT code, 4 runs (164 to 165 atoms): 22 to 30 s each on one H200.", "RPBE stresses of the perfect crystal, for its lattice, in the DFT code (3 atoms): 19 s on 16 vCPUs (AMD EPYC).", "RPBE single point, with a search for lower electronic states, in the DFT code, 3 runs (165 atoms): 25 to 30 s each on one H200.", "RPBE single point, with a search for lower electronic states, in the DFT code, 3 runs (164 to 433 atoms): 19 to 32 s each on one H100.", "r²SCAN single point, with a search for lower electronic states, in the DFT code, 4 runs (81 to 82 atoms): 231 to 325 s each on 8 vCPUs (AMD EPYC).", "PBEsol single point, with a search for lower electronic states, in the DFT code, 4 runs (81 to 82 atoms): 78 to 138 s each on 8 vCPUs (AMD EPYC).", "RPBE single point, with a search for lower electronic states, in the DFT code, 4 runs (81 to 82 atoms): 99 to 140 s each on 8 vCPUs (AMD EPYC).", "r²SCAN relaxation (82 atoms): 74 s on 8 vCPUs (AMD EPYC).", "rev-vdW-DF2 stresses of the perfect crystal, for its lattice, in the DFT code (3 atoms): 36 s on 16 vCPUs (Intel Xeon).", "rev-vdW-DF2 single point, with a search for lower electronic states, in the DFT code, 2 runs (81 to 82 atoms): 112 to 113 s each on 8 vCPUs (AMD EPYC).", "r²SCAN relaxation (433 atoms): 16 s on one H100.", "r²SCAN single point, with a search for lower electronic states, in the DFT code, 2 runs (432 to 433 atoms): 57 to 69 s each on one H100.", "PBEsol single point, with a search for lower electronic states, in the DFT code, 2 runs (432 to 433 atoms): 20 to 35 s each on one H100.", "rev-vdW-DF2 single point, with a search for lower electronic states, in the DFT code, 2 runs (432 to 433 atoms): 23 to 34 s each on one H100."]}